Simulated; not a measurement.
{"subject": "Diffusion of Mg in place of Si, with one Si vacancy, along the (011) twin boundary of TiSi2 (C54)", "series": ["Vacancies, alone or with a guest, diffusing along the (011) twin boundary of TiSi2 (C54), in which the moving element changes", "Diffusion of Mg in place of Si, with one Si vacancy, along grain boundaries of TiSi2 (C54), in which the boundary changes"], "method": "Plane-wave PAW r²SCAN, at a cutoff of 360 eV, with no spin–orbit coupling, zero-point energy, tunnelling or entropy. The periodic cell has 192 sites and one defect, 11.2 Å from its images. Its size is fixed, as are the atoms at its second boundary, 12.0 Å away. The perfect crystal's cell has 96 sites, and meshes that are about as dense. A learned potential proposed the defect's forms and the hops between them, some of several atoms at once, within about 4.5 Å of the boundary. An optimiser of ours then relaxed on r²SCAN's forces the forms that might be lowest, and the forms and saddles of the lowest routes, aiming at 0.03 eV/Å, on 4 k-points and with a Gaussian smearing of 0.25 eV. Those runs had no spin. It passed by those of the host's hops that the potential, corrected by the case's DFT results, put about 0.3 eV or more under their route's top. Hops in which atoms pass from site to site in a ring round the cell, or that take an antisite about half its width from the rest of the defect, were left out. Each relaxed hop was traced from end to end, in steps that move no atom by more than about 1 Å, so a short one may have no points but its ends and its top. No frequencies were calculated. Each energy is a single point on 22 k-points, with a search for lower electronic states, extrapolated from a smearing of 0.15 eV. There the program solves a few k-points and interpolates to the rest, and the search's trials take a coarser mesh. The other methods are such single points on r²SCAN's deciding structures, on 22 k-points, scaled to their own volume of TiSi2: PBEsol (330 eV, lengths × 0.996) and RPBE (330 eV, lengths × 1.0114). Lengths, charges and moments are r²SCAN's. A route is a chain of hops that carries Mg on without end, at least partly along the named direction, and its migration barrier is its highest point over that defect's lowest form. A guest and its vacancy or extra atom travel together, within about half the cell's width, so routes on which they part are left out. Of the host's atoms only Si was sent from site to site, so forms and routes with antisites weren't sought, though any that turned up count. They could raise or lower the barrier. Each migration barrier counts from the lowest state in its own cell, so where the boundary binds the mover it can have a higher one than the crystal and still carry more.", "known_errors": "In random cases without a gap, a second search, twice as hard and on another potential, changed the easiest direction's value by 0.03 eV on average (2% of the mean value), and by over 0.1 eV in 4 of 32, and the other direction's by 0.02 eV on average (1% of the mean value), and by over 0.1 eV in 3 of 32. In tests, mostly of metals' grain boundaries, a new search in a cell of about twice the area changed the easiest direction's value by 0.15 eV on average (8% of the mean value), and by over 0.1 eV in 7 of 12, and the other direction's by 0.13 eV on average (6% of the mean value), and by over 0.1 eV in 3 of 11. One ordered boundary or interface at 0 K isn't a real one, which is more disordered and has many routes. ", "lab_check": "Too few measurements could be compared to pass or fail our migration barriers in conducting compounds. The mean error of r²SCAN was 1.56 eV for 3 loosely measured activation energies of guests in films of TiN (205% of their size, with all of ours too high). Such measurements disagree widely, and a film may have open gaps between its grains.", "clean_boundary": {"method": "r²SCAN", "crystal": "C54", "disorientation_deg": 88.03, "energy_J_m2": 0.273, "excess_volume_A": 0.12, "work_of_separation_J_m2": 3.71, "roomiest_hole_radius_A": 2.19, "roomiest_hole_radius_in_the_bulk_A": 1.74, "repeat_in_coincidence_cells": 1, "found_by": "A search of 1,394 trials on interatomic potentials, ranked by the learned PET-MAD, varied the grains' slide, the boundary's number of atoms and its repeat, at the crystal's composition. r²SCAN relaxed the lowest candidates, and this is the lowest of those that ended soundly, or the simplest that ties with it."}, "in_the_perfect_crystal": [{"defect": "Mg in place of Si, with one Si vacancy", "searched": {"PET-MAD": {"starts": 48, "forms": 23, "paths": 92}, "r²SCAN": {"forms": 5, "paths": 5, "further_tops_looked_at": 5}}, "forms": [{"form": "A", "Mg": {"neighbours_A": {"Ti": [2.65, 2.76, 2.78, 2.85, 2.9], "Si": [2.68, 2.69, 2.74, 2.85, 2.89, 2.99, 3.21, 3.34]}, "next_atom_beyond_those_A": 4.0, "Voronoi_volume_A3": 16.8, "from_the_nearest_Si_site_A": 0.23, "Bader_charge_e": 1.53}, "emptiest_Si_site_before_it_was_emptied": {"neighbours_A": {"Si": [2.52, 2.52, 2.67, 2.79, 2.79, 3.19, 3.19, 3.19, 3.19], "Ti": [2.55, 2.55, 2.74, 2.74, 2.78]}, "next_atom_beyond_those_A": 4.18, "Voronoi_volume_A3": 13.9}, "nearest_atom_to_that_site_now_A": 2.29, "Mg_to_that_A": 2.29, "over_the_lowest_form_eV": {"r²SCAN": 0.0}}, {"form": "B", "Mg": {"neighbours_A": {"Si": [2.56, 2.57, 2.84, 2.84, 3.0, 3.0, 3.27, 3.27], "Ti": [2.71, 2.71, 2.74, 2.74, 3.05]}, "next_atom_beyond_those_A": 3.96, "Voronoi_volume_A3": 16.4, "from_the_nearest_Si_site_A": 0.24, "Bader_charge_e": 1.53}, "emptiest_Si_site_before_it_was_emptied": {"neighbours_A": {"Si": [2.52, 2.52, 2.67, 2.79, 2.79, 3.19, 3.19, 3.19, 3.19], "Ti": [2.55, 2.55, 2.74, 2.74, 2.78]}, "next_atom_beyond_those_A": 4.18, "Voronoi_volume_A3": 13.9}, "nearest_atom_to_that_site_now_A": 2.44, "Mg_to_that_A": 2.44, "over_the_lowest_form_eV": {"r²SCAN": 0.32}}, {"form": "C", "Mg": {"neighbours_A": {"Si": [2.6, 2.61, 2.75, 2.75, 2.75, 3.1, 3.12, 3.13, 3.13], "Ti": [2.66, 2.66, 2.81, 2.81, 2.87]}, "next_atom_beyond_those_A": 4.19, "Voronoi_volume_A3": 14.7, "from_the_nearest_Si_site_A": 0.01, "Bader_charge_e": 1.54}, "emptiest_Si_site_before_it_was_emptied": {"neighbours_A": {"Si": [2.52, 2.52, 2.67, 2.79, 2.79, 3.19, 3.19, 3.19, 3.19], "Ti": [2.55, 2.55, 2.74, 2.74, 2.78]}, "next_atom_beyond_those_A": 4.18, "Voronoi_volume_A3": 13.9}, "nearest_atom_to_that_site_now_A": 2.52, "Mg_to_that_A": 5.32, "over_the_lowest_form_eV": {"r²SCAN": 0.37}}, {"form": "D", "Mg": {"neighbours_A": {"Si": [2.61, 2.61, 2.74, 2.75, 2.77, 3.1, 3.12, 3.12, 3.15], "Ti": [2.66, 2.66, 2.81, 2.82, 2.87]}, "next_atom_beyond_those_A": 4.19, "Voronoi_volume_A3": 14.8, "from_the_nearest_Si_site_A": 0.01, "Bader_charge_e": 1.53}, "emptiest_Si_site_before_it_was_emptied": {"neighbours_A": {"Si": [2.52, 2.52, 2.67, 2.79, 2.79, 3.19, 3.19, 3.19, 3.19], "Ti": [2.55, 2.55, 2.74, 2.74, 2.78]}, "next_atom_beyond_those_A": 4.18, "Voronoi_volume_A3": 13.9}, "nearest_atom_to_that_site_now_A": 2.53, "Mg_to_that_A": 4.76, "over_the_lowest_form_eV": {"r²SCAN": 0.41}}], "main_hops": [{"hop": 1, "between_forms": ["B", "B"], "atoms_that_move_A": [["Mg", 2.2]], "Mg_at_the_top": {"neighbours_A": {"Ti": [2.57, 2.57], "Si": [2.61, 2.61, 2.62, 2.62]}, "next_atom_beyond_those_A": 3.15, "Voronoi_volume_A3": 17.5, "Bader_charge_e": 1.5}, "top_over_its_two_ends_eV": {"r²SCAN": [0.23, 0.23]}, "top_over_the_lowest_form_eV": {"r²SCAN": 0.56}}, {"hop": 2, "between_forms": ["A", "one that isn't listed"], "atoms_that_move_A": [["Si", 2.65]], "Si_at_the_top": {"neighbours_A": {"Mg": [2.43], "Si": [2.43], "Ti": [2.48, 2.5, 2.6, 2.75]}, "next_atom_beyond_those_A": 3.27, "Voronoi_volume_A3": 17.0, "Bader_charge_e": -1.14}, "top_over_the_lowest_form_eV": {"r²SCAN": 1.04}}, {"hop": 3, "between_forms": ["D", "C"], "atoms_that_move_A": [["Si", 2.56]], "Si_at_the_top": {"neighbours_A": {"Ti": [2.44, 2.45], "Si": [2.61, 2.62, 2.66, 2.68]}, "next_atom_beyond_those_A": 3.21, "Voronoi_volume_A3": 17.4, "Bader_charge_e": -0.5}, "top_over_its_two_ends_eV": {"r²SCAN": [0.7, 0.74]}, "top_over_the_lowest_form_eV": {"r²SCAN": 1.1}}], "lowest_route_in_any_direction": {"hops_in_a_repeat": 20, "repeat_A": 4.75, "highest_hop": 3, "migration_barrier_eV": {"r²SCAN": 1.1, "PBEsol": 1.14, "RPBE": 1.01}}}], "at_the_boundary": [{"defect": "Mg in place of Si, with one Si vacancy", "searched": {"PET-MAD": {"starts": 102, "forms": 93, "paths": 207}, "r²SCAN": {"forms": 23, "paths": 18, "further_tops_looked_at": 8}}, "forms": [{"form": "A", "Mg": {"height_A": 0.01, "neighbours_A": {"Ti": [2.65, 2.74, 2.82, 3.28, 3.29], "Si": [2.89, 2.9, 3.09, 3.1, 3.16, 3.17, 3.25, 3.26]}, "next_atom_beyond_those_A": 3.6, "Voronoi_volume_A3": 19.5, "from_the_nearest_Si_site_A": 1.18, "Bader_charge_e": 1.48}, "emptiest_Si_site_before_it_was_emptied": {"height_A": 1.15, "neighbours_A": {"Si": [2.31, 2.47, 2.7, 2.71], "Ti": [2.48, 2.59, 2.66, 2.79, 2.84]}, "next_atom_beyond_those_A": 3.07, "Voronoi_volume_A3": 14.1}, "nearest_atom_to_that_site_now_A": 1.19, "Mg_to_that_A": 1.19, "over_the_lowest_form_eV": {"r²SCAN": 0.0}}, {"form": "B", "Mg": {"height_A": 1.96, "neighbours_A": {"Si": [2.6, 2.64, 2.76, 2.81, 3.08, 3.1, 3.25], "Ti": [2.72, 2.74, 2.81, 2.82, 2.96]}, "next_atom_beyond_those_A": 3.81, "Voronoi_volume_A3": 16.9, "from_the_nearest_Si_site_A": 0.15, "Bader_charge_e": 1.47}, "emptiest_Si_site_before_it_was_emptied": {"height_A": 1.15, "neighbours_A": {"Si": [2.31, 2.47, 2.7, 2.71], "Ti": [2.48, 2.59, 2.66, 2.79, 2.84]}, "next_atom_beyond_those_A": 3.07, "Voronoi_volume_A3": 14.1}, "nearest_atom_to_that_site_now_A": 2.18, "Mg_to_that_A": 2.56, "over_the_lowest_form_eV": {"r²SCAN": 1.09}}, {"form": "C", "Mg": {"height_A": 1.98, "neighbours_A": {"Si": [2.61, 2.65, 2.71, 2.75, 3.08, 3.16, 3.24], "Ti": [2.72, 2.75, 2.82, 2.85, 2.9]}, "next_atom_beyond_those_A": 3.85, "Voronoi_volume_A3": 16.9, "from_the_nearest_Si_site_A": 0.1, "Bader_charge_e": 1.44}, "emptiest_Si_site_before_it_was_emptied": {"height_A": 1.15, "neighbours_A": {"Si": [2.31, 2.47, 2.7, 2.71], "Ti": [2.48, 2.59, 2.66, 2.79, 2.84]}, "next_atom_beyond_those_A": 3.07, "Voronoi_volume_A3": 14.1}, "nearest_atom_to_that_site_now_A": 2.19, "Mg_to_that_A": 2.68, "over_the_lowest_form_eV": {"r²SCAN": 1.1}}, {"form": "D", "Mg": {"height_A": 1.35, "neighbours_A": {"Si": [2.53, 2.56, 2.79, 2.8], "Ti": [2.64, 2.7, 2.7, 2.84]}, "next_atom_beyond_those_A": 3.13, "Voronoi_volume_A3": 16.5, "from_the_nearest_Si_site_A": 0.34, "Bader_charge_e": 1.51}, "emptiest_Si_site_before_it_was_emptied": {"height_A": 1.15, "neighbours_A": {"Si": [2.31, 2.47, 2.7, 2.71], "Ti": [2.48, 2.59, 2.66, 2.79, 2.84]}, "next_atom_beyond_those_A": 3.07, "Voronoi_volume_A3": 14.1}, "nearest_atom_to_that_site_now_A": 1.49, "Mg_to_that_A": 4.53, "host_atoms_well_off_their_sites": 1, "over_the_lowest_form_eV": {"r²SCAN": 1.17}}, {"form": "E", "Mg": {"height_A": 1.23, "neighbours_A": {"Si": [2.47, 2.68, 2.75, 2.94, 3.0, 3.17], "Ti": [2.6, 2.71, 2.71, 2.86, 3.07]}, "next_atom_beyond_those_A": 3.81, "Voronoi_volume_A3": 17.0, "from_the_nearest_Si_site_A": 0.24, "Bader_charge_e": 1.45}, "emptiest_Si_site_before_it_was_emptied": {"height_A": 1.99, "neighbours_A": {"Si": [2.47, 2.57, 2.7, 2.71, 2.72, 3.2, 3.2, 3.25], "Ti": [2.57, 2.58, 2.75, 2.76, 2.77]}, "next_atom_beyond_those_A": 3.91, "Voronoi_volume_A3": 14.1}, "nearest_atom_to_that_site_now_A": 2.5, "Mg_to_that_A": 2.5, "over_the_lowest_form_eV": {"r²SCAN": 1.37}}], "main_hops": [{"hop": 1, "between_forms": ["one that isn't listed", "one that isn't listed"], "atoms_that_move_A": [["Si", 2.42]], "Si_at_the_top": {"height_A": 1.29, "neighbours_A": {"Si": [2.42, 2.72, 2.89, 3.0], "Ti": [2.48, 2.5, 2.95]}, "next_atom_beyond_those_A": 3.15, "Voronoi_volume_A3": 17.7, "Bader_charge_e": -0.54}, "top_over_the_lowest_form_eV": {"r²SCAN": 1.55}}, {"hop": 2, "between_forms": ["one that isn't listed", "one that isn't listed"], "atoms_that_move_A": [["Si", 2.54]], "Si_at_the_top": {"height_A": 1.38, "neighbours_A": {"Si": [2.44], "Ti": [2.47, 2.48]}, "next_atom_beyond_those_A": 2.76, "Voronoi_volume_A3": 17.7, "Bader_charge_e": -0.51}, "top_over_the_lowest_form_eV": {"r²SCAN": 1.58}}, {"hop": 3, "between_forms": ["one that isn't listed", "E"], "atoms_that_move_A": [["Si", 2.49]], "Si_at_the_top": {"height_A": 1.58, "neighbours_A": {"Si": [2.32, 2.52, 2.76], "Ti": [2.51, 2.54, 2.59, 2.66]}, "next_atom_beyond_those_A": 3.24, "Voronoi_volume_A3": 16.5, "Bader_charge_e": -0.76}, "top_over_the_lowest_form_eV": {"r²SCAN": 1.58}}, {"hop": 4, "between_forms": ["C", "E"], "atoms_that_move_A": [["Mg", 2.46]], "Mg_at_the_top": {"height_A": 1.15, "neighbours_A": {"Si": [2.53, 2.63, 3.2], "Ti": [2.6, 2.71, 2.73, 2.97, 3.07]}, "next_atom_beyond_those_A": 3.33, "Voronoi_volume_A3": 18.8, "Bader_charge_e": 1.38}, "top_over_its_two_ends_eV": {"r²SCAN": [0.48, 0.22]}, "top_over_the_lowest_form_eV": {"r²SCAN": 1.58}}, {"hop": 5, "between_forms": ["D", "B"], "atoms_that_move_A": [["Mg", 2.23], ["Si", 1.43]], "Mg_at_the_top": {"height_A": 1.72, "neighbours_A": {"Si": [2.52, 2.65, 2.71, 3.05], "Ti": [2.61, 2.63, 2.65, 2.97]}, "next_atom_beyond_those_A": 3.29, "Voronoi_volume_A3": 17.3, "Bader_charge_e": 1.47}, "top_over_its_two_ends_eV": {"r²SCAN": [0.47, 0.55]}, "top_over_the_lowest_form_eV": {"r²SCAN": 1.64}}], "lowest_route_along_[100]": {"hops_in_a_repeat": 18, "repeat_A": {"[100]": 4.78, "[01-1]": 0.0}, "highest_hop": 5, "migration_barrier_eV": {"r²SCAN": 1.64, "PBEsol": 1.67, "RPBE": 1.56}}, "lowest_route_along_[01-1]": {"hops_in_a_repeat": 20, "repeat_A": {"[100]": 0.0, "[01-1]": 5.92}, "highest_hop": 4, "migration_barrier_eV": {"r²SCAN": 1.58, "PBEsol": 1.66, "RPBE": 1.53}}}], "result": {"in the perfect crystal": {"migration_barrier_eV": {"r²SCAN": 1.1, "PBEsol": 1.14, "RPBE": 1.01}}, "along [100]": {"migration_barrier_eV": {"r²SCAN": 1.64, "PBEsol": 1.67, "RPBE": 1.56}}, "along [01-1]": {"migration_barrier_eV": {"r²SCAN": 1.58, "PBEsol": 1.66, "RPBE": 1.53}}, "segregation_energy_eV_negative_if_bound": {"r²SCAN": -0.67, "PBEsol": -0.86, "RPBE": -0.73}, "easiest_top_over_the_lowest_state_in_the_perfect_crystal_eV": {"r²SCAN": 0.92, "PBEsol": 0.8, "RPBE": 0.81}, "easiest_direction_less_the_perfect_crystal_eV": {"r²SCAN": 0.48, "PBEsol": 0.52, "RPBE": 0.52}, "agreement": "The methods agree on the sign. In r²SCAN, PBEsol and RPBE the migration barrier is higher along the boundary. They span 0.04 eV, or 8% of the largest.", "with_the_segregation_energy_counted": {"about": "That difference plus the segregation energy is the change in the activation energy of the flux that this defect carries, while it's dilute and in equilibrium with the perfect crystal. A strongly bound one soon fills its sites, and then gains less. Another defect may carry more.", "easiest_direction_less_the_perfect_crystal_eV": {"r²SCAN": -0.19, "PBEsol": -0.34, "RPBE": -0.2}, "agreement": "The methods agree on the sign. In r²SCAN, PBEsol and RPBE that flux has a lower activation energy along the boundary. They span 0.15 eV, or 44% of the largest."}, "log10_rates": {"about": "The common logarithm of (kT/h) exp(−E/kT), per second, with that migration barrier as E. The prefactor is assumed, and entropies and correlation are left out, so it may be off by a few powers of ten. It's for a defect that is already there.", "at_100_C": {"easiest direction": {"r²SCAN": -8.4, "PBEsol": -9.5, "RPBE": -7.8, "spread": 1.7}, "perfect crystal": {"r²SCAN": -2.0, "PBEsol": -2.5, "RPBE": -0.8, "spread": 1.7}}, "at_400_C": {"easiest direction": {"r²SCAN": 1.3, "PBEsol": 0.7, "RPBE": 1.7, "spread": 1.0}, "perfect crystal": {"r²SCAN": 4.9, "PBEsol": 4.6, "RPBE": 5.6, "spread": 1.0}}}}, "structures": {"of": "Mg in place of Si, with one Si vacancy, at the boundary, relaxed in r²SCAN", "cell_A": [[9.5577, 5.9227, 0.0], [-9.5577, 5.9227, 0.0], [0.0, 0.0, 23.9105]], "boundary_at_z_A": 11.96, "symbols": "Ti Ti Ti Ti Ti Ti Ti Ti Si Si Si Si Si Si Si Si Si Si Si Si Si Si Si Si Si Si Si Si Si Si Si Si Si Si Si Si Si Si Si Si Ti Ti Ti Ti Ti Ti Ti Ti Ti Ti Ti Ti Ti Ti Ti Ti Ti Ti Ti Ti Ti Ti Ti Ti Ti Ti Ti Ti Ti Ti Ti Ti Ti Ti Ti Ti Ti Ti Ti Ti Ti Ti Ti Ti Ti Ti Ti Ti Ti Ti Ti Ti Ti Ti Ti Ti Si Si Si Si Si Si Si Si Si Si Si Si Si Si Si Si Si Si Si Si Si Si Si Si Si Si Si Si Si Si Si Si Si Si Si Si Si Si Si Si Si Si Si Si Si Si Si Si Si Si Si Si Si Si Si Si Si Si Si Si Si Si Si Si Si Si Si Si Si Si Si Si Si Si Si Si Si Si Si Si Si Si Si Si Si Si Si Si Si Si Si Si Si Si Mg", "lowest_form_A": [[-4.14, 10.6, 0.0], [-0.64, 7.63, 0.0], [0.64, 4.67, 0.0], [4.14, 1.71, 0.0], [0.64, 10.6, 0.0], [4.14, 7.63, 0.0], [5.42, 10.6, 0.0], [8.92, 7.63, 0.0], [-1.78, 11.53, 1.15], [-3.0, 8.57, 1.15], [-0.6, 9.53, 1.99], [-4.18, 6.57, 1.99], [-0.6, 9.53, 21.92], [-4.18, 6.57, 21.92], [-3.0, 8.57, 22.76], [-1.78, 11.53, 22.76], [3.0, 5.61, 1.15], [1.78, 2.65, 1.15], [4.18, 3.61, 1.99], [0.6, 0.65, 1.99], [4.18, 3.61, 21.92], [0.6, 0.65, 21.92], [1.78, 2.65, 22.76], [3.0, 5.61, 22.76], [3.0, 11.53, 1.15], [1.78, 8.57, 1.15], [4.18, 9.53, 1.99], [0.6, 6.57, 1.99], [4.18, 9.53, 21.92], [0.6, 6.57, 21.92], [1.78, 8.57, 22.76], [3.0, 11.53, 22.76], [7.78, 11.53, 1.15], [6.56, 8.57, 1.15], [8.95, 9.53, 1.99], [5.38, 6.57, 1.99], [8.95, 9.53, 21.92], [5.38, 6.57, 21.92], [6.56, 8.57, 22.76], [7.78, 11.53, 22.76], [-1.78, 7.5, 3.03], [-3.0, 10.46, 3.03], [-0.6, 7.4, 5.99], [-4.18, 10.36, 5.98], [-2.98, 10.26, 8.98], [-1.78, 7.29, 8.93], [-0.58, 6.94, 11.96], [-4.38, 10.25, 11.95], [-2.99, 10.26, 14.93], [-1.78, 7.29, 14.98], [-4.18, 10.36, 17.93], [-0.6, 7.4, 17.92], [-1.78, 7.5, 20.88], [-3.0, 10.46, 20.88], [3.0, 1.57, 3.03], [1.78, 4.54, 3.03], [4.18, 1.48, 5.98], [0.6, 4.44, 5.98], [1.77, 4.34, 8.9], [3.01, 1.39, 8.93], [4.12, 1.24, 11.96], [0.63, 4.2, 11.96], [1.77, 4.34, 15.01], [3.01, 1.39, 14.98], [0.6, 4.44, 17.93], [4.18, 1.48, 17.93], [3.0, 1.57, 20.88], [1.78, 4.53, 20.88], [3.0, 7.5, 3.03], [1.78, 10.46, 3.03], [4.18, 7.4, 5.98], [0.58, 10.36, 6.0], [1.79, 10.26, 8.94], [2.99, 7.32, 8.92], [4.15, 7.14, 11.96], [0.78, 10.18, 11.96], [1.79, 10.26, 14.97], [2.99, 7.32, 14.99], [0.58, 10.36, 17.91], [4.18, 7.4, 17.93], [3.0, 7.5, 20.88], [1.78, 10.46, 20.88], [7.78, 7.5, 3.03], [6.56, 10.46, 3.03], [8.96, 7.39, 5.98], [5.38, 10.36, 5.98], [6.56, 10.27, 8.92], [7.78, 7.3, 8.93], [8.92, 7.15, 11.96], [5.43, 10.12, 11.96], [6.56, 10.27, 14.99], [7.78, 7.3, 14.98], [5.38, 10.36, 17.93], [8.96, 7.39, 17.93], [7.78, 7.5, 20.88], [6.56, 10.46, 20.88], [-4.19, 8.43, 3.98], [-0.59, 11.39, 3.98], [-1.79, 9.44, 5.03], [-2.99, 6.48, 5.03], [-1.8, 11.28, 6.94], [-2.98, 8.32, 6.95], [-4.18, 6.38, 7.98], [-0.62, 9.35, 8.05], [-4.1, 8.28, 10.06], [-0.6, 11.14, 9.97], [-3.0, 6.24, 10.8], [-3.0, 6.23, 13.11], [-4.1, 8.28, 13.85], [-0.6, 11.15, 13.94], [-0.62, 9.35, 15.86], [-4.18, 6.38, 15.93], [-2.98, 8.32, 16.96], [-1.8, 11.28, 16.97], [-2.99, 6.48, 18.88], [-1.79, 9.44, 18.88], [-0.59, 11.39, 19.93], [-4.19, 8.43, 19.93], [0.59, 2.5, 3.98], [4.19, 5.47, 3.98], [2.99, 3.52, 5.03], [1.79, 0.55, 5.03], [3.0, 5.36, 6.93], [1.79, 2.39, 6.93], [0.58, 0.44, 8.0], [4.21, 3.41, 7.99], [0.59, 2.31, 9.95], [4.13, 5.28, 9.91], [2.96, 3.28, 10.8], [1.78, 0.34, 10.78], [1.78, 0.34, 13.13], [2.97, 3.28, 13.11], [0.59, 2.31, 13.96], [4.13, 5.29, 14.0], [4.21, 3.41, 15.92], [0.58, 0.44, 15.91], [1.79, 2.39, 16.98], [3.0, 5.36, 16.98], [1.79, 0.55, 18.88], [2.99, 3.52, 18.89], [4.19, 5.47, 19.93], [0.59, 2.5, 19.93], [0.58, 8.43, 3.98], [4.19, 11.39, 3.98], [2.99, 9.44, 5.03], [1.79, 6.48, 5.03], [2.99, 11.28, 6.94], [1.78, 8.33, 6.94], [0.6, 6.38, 7.98], [4.2, 9.34, 7.98], [0.5, 8.27, 10.04], [4.18, 11.19, 9.96], [3.03, 9.18, 10.8], [1.76, 6.24, 10.79], [1.76, 6.24, 13.12], [3.03, 9.18, 13.11], [0.5, 8.27, 13.87], [4.18, 11.19, 13.95], [4.2, 9.34, 15.93], [0.59, 6.38, 15.93], [1.78, 8.33, 16.97], [2.99, 11.28, 16.97], [1.79, 6.48, 18.88], [2.99, 9.44, 18.88], [4.19, 11.39, 19.93], [0.59, 8.43, 19.92], [5.37, 8.43, 3.98], [8.97, 11.39, 3.98], [7.77, 9.44, 5.03], [6.57, 6.48, 5.03], [7.77, 11.27, 6.92], [6.57, 8.32, 6.93], [5.38, 6.37, 7.98], [8.96, 9.33, 7.96], [5.4, 8.22, 9.96], [8.97, 11.15, 9.92], [7.78, 9.18, 10.8], [6.59, 6.18, 10.81], [6.58, 6.18, 13.1], [7.78, 9.18, 13.11], [5.4, 8.22, 13.95], [8.97, 11.15, 13.99], [8.96, 9.32, 15.95], [5.38, 6.36, 15.93], [6.57, 8.32, 16.98], [7.77, 11.27, 16.99], [6.57, 6.48, 18.88], [7.77, 9.44, 18.89], [8.97, 11.39, 19.93], [5.37, 8.43, 19.93], [-1.85, 9.45, 11.95]], "top_of_the_easiest_route_A": [[-4.14, 10.6, 0.0], [-0.64, 7.63, 0.0], [0.64, 4.67, 0.0], [4.14, 1.71, 0.0], [0.64, 10.6, 0.0], [4.14, 7.63, 0.0], [5.42, 10.6, 0.0], [8.92, 7.63, 0.0], [-1.78, 11.53, 1.15], [-3.0, 8.57, 1.15], [-0.6, 9.53, 1.99], [-4.18, 6.57, 1.99], [-0.6, 9.53, 21.92], [-4.18, 6.57, 21.92], [-3.0, 8.57, 22.76], [-1.78, 11.53, 22.76], [3.0, 5.61, 1.15], [1.78, 2.65, 1.15], [4.18, 3.61, 1.99], [0.6, 0.65, 1.99], [4.18, 3.61, 21.92], [0.6, 0.65, 21.92], [1.78, 2.65, 22.76], [3.0, 5.61, 22.76], [3.0, 11.53, 1.15], [1.78, 8.57, 1.15], [4.18, 9.53, 1.99], [0.6, 6.57, 1.99], [4.18, 9.53, 21.92], [0.6, 6.57, 21.92], [1.78, 8.57, 22.76], [3.0, 11.53, 22.76], [7.78, 11.53, 1.15], [6.56, 8.57, 1.15], [8.95, 9.53, 1.99], [5.38, 6.57, 1.99], [8.95, 9.53, 21.92], [5.38, 6.57, 21.92], [6.56, 8.57, 22.76], [7.78, 11.53, 22.76], [-1.78, 7.5, 3.02], [-3.0, 10.46, 3.03], [-0.6, 7.39, 5.99], [-4.17, 10.36, 5.96], [-3.01, 10.34, 8.83], [-1.7, 7.15, 8.8], [-0.63, 7.12, 12.0], [-4.28, 10.32, 12.1], [-3.0, 10.27, 14.97], [-1.79, 7.31, 14.98], [-4.19, 10.37, 17.94], [-0.6, 7.4, 17.94], [-1.78, 7.5, 20.88], [-3.0, 10.46, 20.89], [3.0, 1.57, 3.02], [1.78, 4.54, 3.03], [4.19, 1.47, 5.98], [0.61, 4.42, 5.96], [1.81, 4.32, 8.94], [3.0, 1.37, 8.93], [4.1, 1.2, 12.0], [0.65, 4.19, 11.96], [1.76, 4.34, 15.01], [2.99, 1.38, 14.98], [0.59, 4.44, 17.94], [4.18, 1.48, 17.94], [3.0, 1.58, 20.88], [1.78, 4.54, 20.89], [3.0, 7.5, 3.03], [1.78, 10.45, 3.02], [4.18, 7.4, 5.96], [0.59, 10.36, 5.99], [1.78, 10.25, 8.93], [2.99, 7.31, 8.93], [4.14, 7.16, 11.98], [0.63, 10.11, 11.96], [1.77, 10.26, 14.99], [2.98, 7.33, 15.01], [0.59, 10.37, 17.94], [4.18, 7.4, 17.94], [3.0, 7.5, 20.88], [1.78, 10.46, 20.89], [7.78, 7.49, 3.01], [6.56, 10.46, 3.02], [8.98, 7.4, 5.96], [5.38, 10.36, 5.97], [6.58, 10.23, 8.88], [7.78, 7.32, 8.91], [8.92, 7.14, 11.96], [5.42, 10.11, 11.97], [6.55, 10.27, 14.99], [7.78, 7.31, 15.0], [5.37, 10.37, 17.94], [8.96, 7.4, 17.94], [7.78, 7.5, 20.88], [6.56, 10.46, 20.89], [-4.19, 8.42, 3.98], [-0.58, 11.38, 3.98], [-1.79, 9.43, 5.03], [-2.99, 6.48, 5.02], [-1.78, 11.3, 6.9], [-3.01, 8.33, 6.99], [-4.17, 6.37, 7.99], [-0.64, 9.33, 8.05], [-0.64, 11.14, 9.92], [-2.75, 5.96, 10.79], [-3.02, 6.24, 13.09], [-1.77, 9.23, 13.02], [-4.17, 8.27, 13.91], [-0.62, 11.18, 13.95], [-0.6, 9.33, 15.94], [-4.2, 6.38, 15.94], [-3.0, 8.33, 16.98], [-1.8, 11.28, 16.98], [-2.99, 6.49, 18.89], [-1.79, 9.44, 18.89], [-0.59, 11.39, 19.94], [-4.19, 8.43, 19.93], [0.6, 2.5, 3.96], [4.19, 5.46, 3.97], [3.0, 3.51, 5.02], [1.79, 0.55, 5.02], [3.02, 5.33, 6.93], [1.8, 2.39, 6.93], [0.57, 0.44, 8.0], [4.23, 3.43, 8.0], [0.63, 2.29, 9.98], [4.21, 5.28, 9.94], [3.19, 3.25, 10.77], [1.75, 0.28, 10.79], [1.77, 0.3, 13.11], [2.97, 3.28, 13.11], [0.59, 2.3, 13.96], [4.12, 5.3, 14.04], [4.19, 3.4, 15.95], [0.58, 0.45, 15.94], [1.79, 2.4, 16.99], [2.99, 5.36, 16.99], [1.78, 0.56, 18.89], [2.99, 3.52, 18.89], [4.19, 5.47, 19.93], [0.59, 2.51, 19.93], [0.59, 8.42, 3.98], [4.19, 11.39, 3.97], [2.99, 9.44, 5.02], [1.79, 6.48, 5.03], [2.99, 11.28, 6.93], [1.8, 8.32, 6.93], [0.66, 6.34, 7.94], [4.2, 9.34, 7.98], [0.5, 8.23, 9.99], [4.23, 11.22, 9.97], [3.01, 9.2, 10.8], [1.78, 6.23, 10.8], [1.77, 6.23, 13.12], [2.99, 9.19, 13.11], [0.57, 8.23, 13.97], [4.16, 11.18, 13.97], [4.19, 9.34, 15.95], [0.58, 6.38, 15.94], [1.78, 8.33, 16.99], [2.98, 11.29, 16.98], [1.78, 6.48, 18.9], [2.99, 9.45, 18.89], [4.19, 11.39, 19.94], [0.59, 8.43, 19.93], [5.37, 8.43, 3.97], [8.97, 11.39, 3.97], [7.77, 9.43, 5.0], [6.57, 6.48, 5.0], [7.79, 11.23, 6.87], [6.58, 8.32, 6.9], [5.37, 6.41, 7.95], [9.0, 9.31, 7.95], [5.4, 8.2, 9.97], [9.04, 11.12, 9.94], [7.8, 9.17, 10.8], [6.62, 6.15, 10.8], [6.57, 6.27, 13.12], [7.78, 9.18, 13.12], [5.37, 8.24, 13.97], [8.95, 11.18, 13.96], [8.96, 9.34, 15.95], [5.37, 6.39, 15.95], [6.56, 8.33, 16.99], [7.76, 11.29, 16.98], [6.56, 6.48, 18.89], [7.77, 9.44, 18.89], [8.97, 11.39, 19.93], [5.37, 8.43, 19.93], [-2.98, 8.48, 10.8]]}, "run_times": ["search for forms and paths on the learned potential PET-MAD (191 atoms): 1,256 s on 16 vCPUs (Intel Xeon).", "r²SCAN relaxations of forms, paths and saddles in the DFT code, 13 runs (191 atoms): 22 to 82 s each on one H100.", "force constants on the learned potential PET-MAD, from which DFT's optimiser starts, 11 runs (191 atoms): 63 to 373 s each on 8 vCPUs (AMD EPYC, Intel Xeon).", "search for forms and paths on the learned potential PET-MAD, 11 runs (95 to 191 atoms): 3 to 426 s each on 8 vCPUs (AMD EPYC, Intel Xeon).", "r²SCAN single point, with a search for lower electronic states, in the DFT code, 10 runs (191 atoms): 33 to 54 s each on one H100.", "PBEsol stresses of the perfect crystal, for its lattice, in the DFT code (6 atoms): 76 s on 16 vCPUs (AMD EPYC).", "PBEsol single point, with a search for lower electronic states, in the DFT code, 4 runs (191 atoms): 22 to 31 s each on one H100.", "RPBE stresses of the perfect crystal, for its lattice, in the DFT code (6 atoms): 59 s on 16 vCPUs (AMD EPYC).", "RPBE single point, with a search for lower electronic states, in the DFT code, 4 runs (191 atoms): 24 to 41 s each on one H100.", "r²SCAN single point, with a search for lower electronic states, in the DFT code (192 atoms): 27 s on one H200.", "PBEsol single point, with a search for lower electronic states, in the DFT code (192 atoms): 19 s on one H200.", "RPBE single point, with a search for lower electronic states, in the DFT code (192 atoms): 24 s on one H200.", "r²SCAN relaxations of forms, paths and saddles in the DFT code, 9 runs (95 atoms): 100 to 476 s each on 8 vCPUs (AMD EPYC 9755).", "r²SCAN single point, with a search for lower electronic states, in the DFT code, 8 runs (95 to 96 atoms): 278 to 641 s each on 8 vCPUs (AMD EPYC, AMD EPYC 9755).", "PBEsol single point, with a search for lower electronic states, in the DFT code, 3 runs (95 to 96 atoms): 115 to 237 s each on 8 vCPUs (AMD EPYC, AMD EPYC 9755).", "RPBE single point, with a search for lower electronic states, in the DFT code, 3 runs (95 to 96 atoms): 99 to 361 s each on 8 vCPUs (AMD EPYC, AMD EPYC 9755)."]}